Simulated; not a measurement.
{"material": "I-42d CuGaS₂(110) on P4₂/nmc HfO₂(100)", "family": "junctions of semiconductors and insulators", "design": {"substrate": "HfO2 P4_2/nmc", "film": "CuGaS2", "fit": 1}, "method": "One abrupt interface between two stoichiometric slabs in vacuum, at 0 K, with the film strained to the substrate. Indices are on the axes of each space group's standard setting. Each crystal was relaxed beforehand in r²SCAN+rVV10 in VASP. The learned potential PET-MAD ranked its faces and endings, and with D3 chose the arrangement, and but for magnetic metals and some other magnets set the film's thinning and inner displacements and each slab's far face, which DFT holds as they are. r²SCAN+rVV10 in our DFT code (PAW, 480 eV, dipole correction) relaxed up to 6 Å on each side of the interface, and the same atoms of each slab alone, for up to three pairs of endings. The values are those of the pair with the highest work of separation less the cost of its two cuts, which is the potential's less what the bare slabs gain in DFT. Band edges are those of the unstrained bulk crystals in HSE06, plus any spin–orbit shift from r²SCAN in VASP, lined up by the atoms' potentials in each slab's middle, and followed to the interface along any field there.", "check_against_measurements": {"summary": "The valence offsets were compared with published measurements on 103 pairs, whatever face was measured, and the conduction offsets on 40, many of them derived from measured gaps. They were 0.91 and 0.93 eV off (root mean square). Half of the valence offsets were within 0.38 eV, but 19 missed by over 1 eV, and the worst by 3.9 eV. Sorted afterwards, those with a face that is said to be made neutral by a partly filled plane, or with a warning of a field, did no better than predicting no change, and those with a gap of over 6 eV were about 1.2 eV off. The work and the dipole are unchecked. About a fifth of the library was added after this comparison: most of its magnets, ordered alloys and semimetals, every crystal of over 24 atoms, and those with Pr, Nd or a noble gas.", "properties": {"valence offset": {"bar": "missed, with a mean error in a change of 0.92 eV, against a bar of 0.35 and 1.76 for predicting no change", "least_change_taken_as_resolved": "0.95 eV"}, "conduction offset": {"bar": "missed, with a mean error in a change of 0.70 eV, against a bar of 0.35 and 1.42 for predicting no change", "least_change_taken_as_resolved": "0.95 eV"}}}, "known_limit": "Our DFT code often warns that a k-mesh, which is shifted off Γ, lacks the crystal's symmetry. For 107 bulk crystals with that warning, the HSE06 gaps were within 0.1 eV of VASP's. Its effect on the slabs is untested.", "warnings": ["Nothing tests how far the two crystals would react in time, or whether this interface could be grown. Other faces, endings or oxygen contents can give very different values."], "substrate": {"formula": "HfO2", "space_group": "P4_2/nmc", "lattice_lengths_A": [3.564, 3.564, 5.152], "face": "(100)", "cells_in_the_ending": 1, "outer_planes_before_relaxing": "HfO₂, HfO₂ at 1.8 Å", "on_the_relaxed_bare_face": "each element's outermost atom lies at a depth of 0.0 Å for O and 0.3 Å for Hf", "hse06_gap_eV": 6.3, "r2scan_rvv10_gap_without_spin_orbit_coupling_eV": 5.16, "spin_orbit_coupling_included": true, "bare_ionisation_energy_eV": 7.18, "bare_electron_affinity_eV": 0.88}, "film": {"formula": "CuGaS2", "space_group": "I-42d", "lattice_lengths_A": [5.306, 5.306, 10.462], "face": "(110)", "cells_in_the_ending": 1, "outer_planes_before_relaxing": "CuGaS₂, CuGaS₂ at 1.9 Å", "on_the_relaxed_bare_face": "each element's outermost atom lies at a depth of 0.0 Å for S, 0.9 Å for Ga and 1.0 Å for Cu", "note": "The lattice lengths are the unstrained crystal's, and the bare levels the strained film's.", "hse06_gap_eV": 2.18, "r2scan_rvv10_gap_without_spin_orbit_coupling_eV": 1.28, "spin_orbit_coupling_included": true, "bare_ionisation_energy_eV": 6.03, "bare_electron_affinity_eV": 3.85}, "fit": "1 cell of CuGaS₂(110) on 2 of HfO₂(100), with [1-11] along [011], in 36.7 Å² and 114 atoms; the film is strained by −1.5% and −5.0% in the plane and +2.4% along its normal", "values": {"valence_offset_eV": 3.48, "conduction_offset_eV": -0.64, "work_of_separation_J_per_m2": 1.3, "shortest_distance_across_A": 1.89, "interface_dipole_eV": 2.32, "alignment": "straddling (type I), with the lower conduction edge in CuGaS₂ and the higher valence edge in CuGaS₂"}, "standard_errors": {}, "definitions": {"valence_offset_eV": "The film's valence edge less the substrate's.", "conduction_offset_eV": "The film's conduction edge less the substrate's.", "work_of_separation_J_per_m2": "The energy to part the interface into two relaxed slabs, with the film still strained.", "shortest_distance_across_A": "The shortest distance between an atom of the substrate and one of the film.", "interface_dipole_eV": "How far joining raises the film's levels against the substrate's, from where a common vacuum level puts them."}, "search": ["the learned potential PET-MAD, with D3's dispersion, relaxed 32 placings, and has a work of separation of 1.45 J/m² for this one", "HfO₂ ends, before relaxing and in one cell of its face, in HfO₂, HfO₂ at 1.8 Å", "CuGaS₂ ends, before relaxing and in one cell of its face, in CuGaS₂, CuGaS₂ at 1.9 Å"], "other_endings": [], "bonding": "shortest distance across 1.89 Å (Ga–O, the film's atom first); contacts within 1.17 times their covalent radii and 0.7 Å of both atoms' shortest: Ga–O 2.7 per nm² at 1.89 Å, Cu–O 2.7 per nm² at 2.13 Å, S–Hf 5.4 per nm² at 2.60–2.69 Å", "structure": {"cell_A": [[3.564, 5.152, 0.0], [-3.564, 5.152, 0.0], [0.0, 0.0, 56.0]], "symbols": "Hf O O Hf O O Hf O O Hf O O Hf O O Hf O O Hf O O Hf O O Hf O O Hf O O Hf O O Hf O O Hf O O Hf O O Hf O O Hf O O Hf O O Hf O O Hf O O Hf O O Hf O O Hf O O S Cu Ga S S Cu Ga S S Cu Ga S S Cu Ga S S Cu Ga S S Cu Ga S S Cu Ga S S Cu Ga S S Cu Ga S S Cu Ga S S Cu Ga S S Cu Ga S", "substrate_atoms": 66, "positions_from_the_learned_potential_A": [[-0.0, 2.05, 7.55], [-1.78, 6.06, 7.21], [1.78, 3.34, 7.27], [-1.78, 4.68, 8.81], [0.0, 0.69, 9.06], [-0.0, 3.31, 9.11], [0.0, 2.52, 11.04], [-1.78, 6.72, 11.03], [1.78, 4.14, 10.87], [-1.78, 5.15, 12.71], [0.0, 1.04, 12.71], [-0.0, 3.61, 12.71], [0.0, 2.58, 14.49], [-1.78, 6.69, 14.49], [1.78, 4.11, 14.49], [-1.78, 5.15, 16.28], [0.0, 1.04, 16.28], [-0.0, 3.61, 16.28], [0.0, 2.58, 18.06], [-1.78, 6.69, 18.06], [1.78, 4.11, 18.06], [-1.78, 5.15, 19.84], [0.0, 1.04, 19.84], [-0.0, 3.61, 19.84], [0.01, 2.56, 21.58], [-1.78, 6.64, 21.69], [1.77, 4.1, 21.67], [-1.79, 4.97, 23.42], [0.05, 0.96, 23.64], [-0.14, 3.53, 23.38], [-0.0, 2.52, 25.17], [-1.79, 6.51, 25.79], [1.8, 3.68, 24.92], [-0.0, 7.2, 7.55], [1.78, 6.06, 7.21], [-1.78, 3.34, 7.27], [1.78, 4.68, 8.81], [0.0, 5.85, 9.06], [-0.0, 8.47, 9.11], [0.0, 7.67, 11.04], [1.78, 6.72, 11.03], [-1.78, 4.14, 10.87], [1.78, 5.15, 12.71], [-0.0, 6.19, 12.71], [-0.0, 8.77, 12.71], [-0.0, 7.73, 14.49], [1.78, 6.69, 14.49], [-1.78, 4.11, 14.49], [1.78, 5.15, 16.28], [-0.0, 6.19, 16.28], [-0.0, 8.77, 16.28], [-0.0, 7.73, 18.06], [1.78, 6.69, 18.06], [-1.78, 4.11, 18.06], [1.78, 5.15, 19.84], [-0.0, 6.19, 19.84], [-0.0, 8.77, 19.84], [-0.0, 7.7, 21.56], [1.78, 6.66, 21.72], [-1.78, 4.09, 21.58], [1.79, 5.09, 23.54], [-0.05, 6.11, 23.65], [0.13, 8.68, 23.35], [0.01, 7.66, 25.13], [1.79, 6.49, 25.44], [-1.82, 3.9, 25.2], [1.75, 6.27, 48.43], [-0.1, 7.38, 47.83], [0.1, 2.11, 47.89], [-1.75, 6.35, 48.79], [0.01, 9.04, 46.42], [-1.85, 5.42, 46.71], [1.68, 5.12, 46.48], [-0.15, 3.83, 46.46], [-1.83, 6.4, 44.59], [-0.05, 2.63, 44.54], [-0.02, 7.76, 44.54], [1.75, 6.38, 44.56], [-0.04, 3.83, 42.64], [1.73, 5.22, 42.64], [-1.83, 5.19, 42.64], [-0.06, 8.98, 42.64], [1.72, 6.41, 40.72], [-0.05, 7.8, 40.72], [-0.05, 2.61, 40.72], [-1.82, 6.41, 40.72], [-0.04, 8.98, 38.79], [-1.83, 5.22, 38.8], [1.73, 5.19, 38.8], [-0.06, 3.83, 38.8], [-1.85, 6.41, 36.87], [-0.05, 2.65, 36.88], [-0.05, 7.76, 36.87], [1.75, 6.41, 36.88], [-0.04, 3.83, 34.95], [1.73, 5.22, 34.95], [-1.83, 5.19, 34.95], [-0.06, 8.98, 34.95], [1.72, 6.41, 33.03], [-0.05, 7.8, 33.03], [-0.05, 2.61, 33.03], [-1.82, 6.41, 33.03], [-0.04, 9.0, 31.15], [-1.85, 5.27, 31.05], [1.73, 5.2, 31.08], [-0.08, 3.86, 31.16], [-1.83, 6.33, 29.09], [0.04, 2.63, 29.3], [-0.11, 7.73, 29.26], [1.77, 6.47, 29.22], [0.08, 3.83, 27.41], [1.71, 5.42, 27.22], [-1.74, 5.04, 26.98], [-0.11, 9.04, 27.41]], "relaxed_positions_A": [[-0.0, 2.05, 7.55], [-1.78, 6.06, 7.21], [1.78, 3.34, 7.27], [-1.78, 4.68, 8.81], [0.0, 0.69, 9.06], [-0.0, 3.31, 9.11], [0.0, 2.52, 11.04], [-1.78, 6.72, 11.03], [1.78, 4.14, 10.87], [-1.78, 5.15, 12.71], [0.0, 1.04, 12.71], [0.0, 3.61, 12.71], [0.0, 2.58, 14.49], [-1.78, 6.69, 14.49], [1.78, 4.11, 14.49], [-1.78, 5.15, 16.28], [0.0, 1.04, 16.28], [0.0, 3.61, 16.28], [0.0, 2.58, 18.06], [-1.78, 6.69, 18.06], [1.78, 4.11, 18.06], [-1.78, 5.15, 19.84], [0.0, 1.04, 19.84], [0.0, 3.61, 19.84], [0.01, 2.56, 21.6], [-1.78, 6.69, 21.61], [1.77, 4.13, 21.65], [-1.79, 4.95, 23.49], [0.05, 0.98, 23.56], [-0.07, 3.58, 23.38], [-0.03, 2.48, 25.14], [-1.79, 6.37, 25.74], [1.8, 3.56, 24.93], [-0.0, 7.2, 7.55], [1.78, 6.06, 7.21], [-1.78, 3.34, 7.27], [1.78, 4.68, 8.81], [0.0, 5.85, 9.06], [-0.0, 8.47, 9.11], [0.0, 7.67, 11.04], [1.78, 6.72, 11.03], [-1.78, 4.14, 10.87], [1.78, 5.15, 12.71], [0.0, 6.19, 12.71], [0.0, 8.77, 12.71], [0.0, 7.73, 14.49], [1.78, 6.69, 14.49], [-1.78, 4.11, 14.49], [1.78, 5.15, 16.28], [0.0, 6.19, 16.28], [0.0, 8.77, 16.28], [0.0, 7.73, 18.06], [1.78, 6.69, 18.06], [-1.78, 4.11, 18.06], [1.78, 5.15, 19.84], [0.0, 6.19, 19.84], [0.0, 8.77, 19.84], [-0.01, 7.71, 21.58], [1.78, 6.7, 21.67], [-1.77, 4.13, 21.61], [1.79, 5.03, 23.57], [-0.05, 6.14, 23.57], [0.06, 8.72, 23.35], [0.03, 7.61, 25.1], [1.79, 6.35, 25.39], [-1.81, 3.71, 25.11], [1.77, 6.31, 48.47], [-0.07, 7.41, 47.87], [0.12, 2.15, 47.93], [-1.73, 6.38, 48.83], [0.03, 9.07, 46.46], [-1.83, 5.46, 46.75], [1.7, 5.16, 46.52], [-0.13, 3.86, 46.5], [-1.81, 6.43, 44.63], [-0.03, 2.66, 44.58], [-0.0, 7.79, 44.58], [1.77, 6.41, 44.6], [-0.02, 3.86, 42.68], [1.75, 5.25, 42.68], [-1.81, 5.22, 42.68], [-0.04, 9.02, 42.68], [1.74, 6.44, 40.76], [-0.03, 7.83, 40.76], [-0.03, 2.64, 40.76], [-1.8, 6.44, 40.76], [-0.02, 9.01, 38.83], [-1.81, 5.25, 38.84], [1.75, 5.22, 38.84], [-0.04, 3.86, 38.84], [-1.82, 6.44, 36.91], [-0.03, 2.68, 36.92], [-0.03, 7.79, 36.91], [1.77, 6.44, 36.92], [-0.02, 3.86, 34.99], [1.75, 5.25, 34.99], [-1.81, 5.22, 34.99], [-0.04, 9.02, 34.99], [1.74, 6.44, 33.07], [-0.03, 7.83, 33.07], [-0.03, 2.64, 33.07], [-1.8, 6.44, 33.07], [-0.02, 9.02, 31.17], [-1.82, 5.26, 31.13], [1.75, 5.23, 31.14], [-0.04, 3.87, 31.17], [-1.83, 6.38, 29.17], [0.01, 2.66, 29.3], [-0.07, 7.76, 29.3], [1.77, 6.47, 29.22], [0.06, 3.82, 27.37], [1.74, 5.37, 27.27], [-1.72, 5.15, 27.19], [-0.07, 9.03, 27.39]], "largest_force_eV_per_A": 0.047}, "run_times": ["structure search with the learned potential PET-MAD and D3 (114 atoms): 202 s on 16 vCPUs (AMD EPYC).", "r²SCAN+rVV10 potentials and edges of a bulk crystal in our DFT code, 2 runs (6 to 8 atoms): 4 to 7 s each on 16 vCPUs (AMD EPYC).", "HSE06 band edges of a bulk crystal in our DFT code, 2 runs (6 to 8 atoms): 7 to 11 s each on 16 vCPUs (AMD EPYC).", "r²SCAN+rVV10 relaxation of a slab in our DFT code, 3 runs (48 to 114 atoms): 101 to 1,992 s each on 16 vCPUs (Intel Xeon).", "r²SCAN+rVV10 single point of a slab in our DFT code, 3 runs (48 to 114 atoms): 55 to 419 s each on 16 vCPUs (AMD EPYC, Intel Xeon)."]}